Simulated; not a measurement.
{"material": "amorphous Si₆₁Al₃₉ oxynitride with 23% N", "family": "silicate, aluminate and oxynitride glasses", "design": {"Al": 39, "Mg": 0, "Sr": 0, "La": 0, "Y": 0, "Sc": 0, "Ta": 0, "Ti": 0, "nitrogen": 23}, "nominal_atomic_percent": {"Si": 23.29, "Al": 14.89, "O": 47.6, "N": 14.22}, "method": "One small cell of this glass, which a learned potential quenched from the melt. r²SCAN in the DFT code relaxed the atoms without spin, in a cell whose volume the potential had set, and HSE06 was run on the result. A gap lies between a cell's highest filled and lowest empty levels at Γ, so tail and defect states count. The formation energy is from the elements' crystals and O₂ and N₂ molecules, with no correction. The quench is many orders of magnitude faster than any real melt's, and the glass has no hydrogen or pores, so a deposited film may be denser or lighter. This composition may crystallise, unmix or lose nitrogen when it is really melted.", "check_against_measurements": "None of these values has been checked against measurements.", "atoms_in_the_cell": {"Al": 12, "N": 12, "O": 38, "Si": 19}, "shows_crystalline_order": false, "formation_energy_ev_per_atom": -2.462, "r2scan_gap_ev": 3.679, "hse06_gap_ev": 4.623, "relaxation": {"converged": true, "steps": 7, "energy_change_ev": -0.1, "largest_force_left_ev_per_angstrom": 0.038}, "structure_from_the_learned_potential": {"cubic_cell_side_angstrom": 10.077, "positions_angstrom": {"Al": [[0.139, 1.117, 5.522], [3.832, 6.386, 5.509], [5.723, 8.951, 9.3], [2.651, 7.497, 2.449], [2.409, 3.395, 5.058], [0.09, 7.988, 2.395], [5.669, 1.271, 7.771], [1.605, 8.463, 5.27], [8.88, 8.66, 7.765], [7.463, 6.169, 1.429], [1.315, 7.308, 9.591], [7.634, 0.231, 5.481]], "N": [[8.042, 6.996, 7.062], [7.654, 4.594, 2.436], [2.906, 7.644, 8.709], [7.163, 1.23, 9.022], [3.718, 2.01, 5.019], [8.581, 6.056, 4.808], [8.988, 0.327, 6.886], [1.72, 2.52, 3.562], [5.181, 0.198, 0.453], [6.238, 1.184, 6.044], [3.204, 8.078, 6.021], [5.715, 6.458, 4.945]], "O": [[5.055, 4.61, 2.811], [7.531, 0.766, 1.753], [0.256, 8.655, 9.003], [5.439, 7.081, 9.07], [4.923, 2.858, 8.08], [5.578, 3.821, 5.803], [0.2, 4.564, 3.187], [0.131, 5.09, 6.826], [6.216, 2.457, 3.687], [6.082, 6.934, 2.144], [6.589, 5.056, 8.005], [1.344, 7.856, 3.648], [0.787, 5.69, 9.452], [6.084, 2.793, 1.091], [10.058, 1.079, 9.217], [7.448, 8.646, 5.006], [3.701, 6.646, 3.513], [2.06, 10.009, 7.724], [0.244, 7.77, 6.241], [2.756, 5.006, 5.366], [3.723, 8.341, 1.416], [1.561, 3.721, 1.051], [1.581, 3.501, 8.459], [4.251, 5.528, 7.364], [9.046, 2.95, 7.823], [2.278, 0.163, 0.246], [8.859, 0.972, 4.26], [7.356, 8.488, 8.797], [9.723, 9.609, 2.244], [3.332, 0.447, 2.661], [1.555, 0.199, 4.859], [9.653, 2.216, 2.02], [8.945, 6.746, 2.323], [1.314, 7.446, 1.255], [4.714, 9.642, 7.934], [7.88, 6.208, 9.872], [3.342, 5.179, 9.771], [0.89, 2.671, 6.092]], "Si": [[8.712, 1.412, 8.295], [1.811, 4.498, 9.74], [6.294, 3.583, 2.512], [3.946, 6.34, 8.785], [7.094, 6.572, 8.533], [5.4, 2.317, 5.115], [7.224, 7.078, 5.34], [0.786, 3.237, 2.398], [8.877, 5.344, 3.303], [2.69, 1.2, 3.939], [9.456, 6.361, 6.229], [5.265, 6.166, 3.302], [5.372, 4.225, 7.351], [8.927, 0.873, 2.545], [3.66, 9.917, 1.16], [6.512, 1.296, 0.576], [0.381, 3.602, 7.374], [1.191, 0.021, 9.118], [3.26, 8.843, 7.514]]}}, "structure_relaxed_by_dft": {"cubic_cell_side_angstrom": 10.077, "positions_angstrom": {"Al": [[0.144, 1.128, 5.518], [3.836, 6.391, 5.482], [5.738, 8.946, 9.298], [2.642, 7.486, 2.45], [2.431, 3.412, 5.029], [0.087, 8.002, 2.39], [5.679, 1.294, 7.791], [1.606, 8.451, 5.283], [8.899, 8.634, 7.704], [7.476, 6.157, 1.412], [1.316, 7.311, 9.585], [7.615, 0.242, 5.485]], "N": [[8.033, 6.978, 7.045], [7.646, 4.6, 2.447], [2.915, 7.647, 8.713], [7.169, 1.211, 9.04], [3.72, 2.023, 4.993], [8.59, 6.064, 4.799], [8.989, 0.324, 6.889], [1.687, 2.509, 3.563], [5.185, 0.187, 0.456], [6.245, 1.213, 6.068], [3.21, 8.09, 6.012], [5.716, 6.485, 4.923]], "O": [[5.055, 4.612, 2.804], [7.528, 0.738, 1.774], [0.262, 8.655, 8.996], [5.445, 7.068, 9.075], [4.939, 2.865, 8.112], [5.538, 3.83, 5.807], [0.213, 4.591, 3.179], [0.138, 5.08, 6.829], [6.221, 2.46, 3.701], [6.101, 6.937, 2.116], [6.596, 5.042, 8.003], [1.332, 7.838, 3.66], [0.765, 5.698, 9.447], [6.085, 2.78, 1.109], [10.074, 1.082, 9.222], [7.475, 8.654, 5.015], [3.704, 6.624, 3.488], [2.078, 10.011, 7.721], [0.238, 7.76, 6.287], [2.729, 5.031, 5.35], [3.728, 8.33, 1.429], [1.535, 3.721, 1.051], [1.577, 3.51, 8.47], [4.233, 5.51, 7.388], [9.04, 2.942, 7.833], [2.283, 0.135, 0.242], [8.852, 0.99, 4.268], [7.358, 8.47, 8.758], [9.763, 9.639, 2.257], [3.322, 0.442, 2.66], [1.539, 0.183, 4.859], [9.614, 2.247, 2.007], [8.944, 6.752, 2.316], [1.314, 7.448, 1.255], [4.733, 9.632, 7.935], [7.897, 6.21, 9.852], [3.317, 5.2, 9.804], [0.894, 2.672, 6.101]], "Si": [[8.715, 1.402, 8.304], [1.795, 4.512, 9.749], [6.287, 3.581, 2.525], [3.94, 6.332, 8.796], [7.091, 6.557, 8.52], [5.4, 2.325, 5.122], [7.229, 7.085, 5.33], [0.763, 3.244, 2.404], [8.877, 5.352, 3.29], [2.686, 1.203, 3.928], [9.445, 6.336, 6.228], [5.276, 6.178, 3.277], [5.362, 4.225, 7.357], [8.93, 0.887, 2.55], [3.666, 9.9, 1.173], [6.51, 1.287, 0.598], [0.379, 3.587, 7.381], [1.204, 0.016, 9.113], [3.276, 8.847, 7.512]]}}, "run_times": ["a learned potential's quench at 7 K/ps in LAMMPS, 4 melts to a run, 4 runs (398 to 401 atoms): 4,077 to 4,146 s each on 4 vCPUs (AMD EPYC).", "a learned potential's quench of 6 small cells in LAMMPS (81 atoms): 240 s on 4 vCPUs (AMD EPYC).", "r²SCAN relaxation, 6 runs (79 to 81 atoms): 19 to 56 s each on 16 vCPUs (AMD EPYC, Intel Xeon).", "r²SCAN single point, 6 runs (79 to 81 atoms): 8 to 24 s each on 16 vCPUs (AMD EPYC, Intel Xeon).", "HSE06 single point, 6 runs (79 to 81 atoms): 10 to 20 s each on 16 vCPUs (AMD EPYC, Intel Xeon)."]}